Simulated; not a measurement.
{"material": "P4/nmm Bi₂OS₂(001) on I4/mcm AgAuF₄(100)", "family": "junctions of semiconductors and insulators", "design": {"substrate": "AgAuF4", "film": "Bi2OS2", "fit": 1}, "method": "One abrupt interface between two stoichiometric slabs in vacuum, at 0 K, with the film strained to the substrate. Indices are on the axes of each space group's standard setting. Each crystal was relaxed beforehand in r²SCAN+rVV10 in VASP. The learned potential PET-MAD ranked its faces and endings, and with D3 chose the arrangement, and but for magnetic metals and some other magnets set the film's thinning and inner displacements and each slab's far face, which DFT holds as they are. r²SCAN+rVV10 in our DFT code (PAW, 480 eV, dipole correction) relaxed up to 6 Å on each side of the interface, and the same atoms of each slab alone, for up to three pairs of endings. The values are those of the pair with the highest work of separation less the cost of its two cuts, which is the potential's less what the bare slabs gain in DFT. Band edges are those of the unstrained bulk crystals in HSE06, plus any spin–orbit shift, lined up by the atoms' potentials in each slab's middle, and followed to the interface along any field there. The spin–orbit shifts of Bi₂OS₂ are HSE06's own, on that build. They're how far the whole zone's edges move, against the mean potential, when the coupling is turned on. The spin–orbit shifts of AgAuF₄ are from r²SCAN in VASP.", "check_against_measurements": {"summary": "The valence offsets were compared with published measurements on 103 pairs, whatever face was measured, and the conduction offsets on 40, many of them derived from measured gaps. They were 0.91 and 0.93 eV off (root mean square). Half of the valence offsets were within 0.38 eV, but 19 missed by over 1 eV, and the worst by 3.9 eV. Sorted afterwards, those with a face that is said to be made neutral by a partly filled plane, or with a warning of a field, did no better than predicting no change, and those with a gap of over 6 eV were about 1.2 eV off. The work and the dipole are unchecked. About a fifth of the library was added after this comparison: most of its magnets, ordered alloys and semimetals, every crystal of over 24 atoms, and those with Pr, Nd or a noble gas.", "properties": {"valence offset": {"bar": "missed, with a mean error in a change of 0.92 eV, against a bar of 0.35 and 1.76 for predicting no change", "least_change_taken_as_resolved": "0.95 eV"}, "conduction offset": {"bar": "missed, with a mean error in a change of 0.70 eV, against a bar of 0.35 and 1.42 for predicting no change", "least_change_taken_as_resolved": "0.95 eV"}}}, "known_limit": "Our DFT code often warns that a k-mesh, which is shifted off Γ, lacks the crystal's symmetry. For 107 bulk crystals with that warning, the HSE06 gaps were within 0.1 eV of VASP's. Its effect on the slabs is untested.", "warnings": ["Nothing tests how far the two crystals would react in time, or whether this interface could be grown. Other faces, endings or oxygen contents can give very different values."], "caution": "Some of these results are doubtful; see the notes after them.", "substrate": {"formula": "AgAuF4", "space_group": "I4/mcm", "lattice_lengths_A": [5.623, 5.623, 10.803], "face": "(100)", "cells_in_the_ending": 1, "outer_planes_before_relaxing": "F₄, Ag₂Au₂ at 1.0 Å, F₄ at 2.0 Å, F₄ at 2.8 Å", "on_the_relaxed_bare_face": "each element's outermost atom lies at a depth of 0.0 Å for F, 0.9 Å for Au and 1.0 Å for Ag", "hse06_gap_eV": 2.3, "r2scan_rvv10_gap_without_spin_orbit_coupling_eV": 1.03, "spin_orbit_coupling_included": true, "bare_ionisation_energy_eV": 7.97, "bare_electron_affinity_eV": 5.67}, "film": {"formula": "Bi2OS2", "space_group": "P4/nmm", "lattice_lengths_A": [3.951, 3.951, 13.92], "face": "(001)", "cells_in_the_ending": 1, "outer_planes_before_relaxing": "S, Bi at 0.4 Å, S at 2.9 Å", "on_the_relaxed_bare_face": "each element's outermost atom lies at a depth of 0.0 Å for S, 0.4 Å for Bi and 5.5 Å for O", "note": "The lattice lengths are the unstrained crystal's, and the bare levels the strained film's.", "hse06_gap_eV": 0.66, "r2scan_rvv10_gap_without_spin_orbit_coupling_eV": 1.16, "spin_orbit_coupling_included": true, "bare_ionisation_energy_eV": 5.39, "bare_electron_affinity_eV": 4.73}, "fit": "4 cells of Bi₂OS₂(001) on 1 of AgAuF₄(100), with [110] along [010], in 60.7 Å² and 176 atoms; the film is strained by +0.6% and −3.3% in the plane and +1.5% along its normal", "values": {"valence_offset_eV": 1.59, "conduction_offset_eV": -0.05, "work_of_separation_J_per_m2": 0.57, "shortest_distance_across_A": 2.59, "interface_dipole_eV": -0.99, "alignment": "between types I and II, as the two conduction edges are nearly level"}, "standard_errors": {}, "definitions": {"valence_offset_eV": "The film's valence edge less the substrate's.", "conduction_offset_eV": "The film's conduction edge less the substrate's.", "work_of_separation_J_per_m2": "The energy to part the interface into two relaxed slabs, with the film still strained.", "shortest_distance_across_A": "The shortest distance between an atom of the substrate and one of the film.", "interface_dipole_eV": "How far joining raises the film's levels against the substrate's, from where a common vacuum level puts them."}, "search": ["the learned potential PET-MAD, with D3's dispersion, relaxed 32 placings, and has a work of separation of 0.65 J/m² for this one", "AgAuF₄ ends, before relaxing and in one cell of its face, in F₄, Ag₂Au₂ at 1.0 Å, F₄ at 2.0 Å, F₄ at 2.8 Å", "Bi₂OS₂ ends, before relaxing and in one cell of its face, in S, Bi at 0.4 Å, S at 2.9 Å"], "other_endings": [], "bonding": "shortest distance across 2.59 Å (S–Ag, the film's atom first); contacts within 1.17 times their covalent radii and 0.7 Å of both atoms' shortest: S–Ag 3.3 per nm² at 2.59 Å", "structure": {"cell_A": [[5.623, 0.0, 0.0], [0.0, 10.803, 0.0], [0.0, 0.0, 64.0]], "symbols": "F F F F Ag Ag Au Au F F F F F F F F Ag Ag Au Au F F F F F F F F Ag Ag Au Au F F F F F F F F Ag Ag Au Au F F F F F F F F Ag Ag Au Au F F F F F F F F Ag Ag Au Au F F F F F F F F Ag Ag Au Au F F F F F F F F Ag Ag Au Au F F F F S Bi S Bi O O Bi S Bi S S Bi S Bi O O Bi S Bi S S Bi S Bi O O Bi S Bi S S Bi S Bi O O Bi S Bi S S Bi S Bi O O Bi S Bi S S Bi S Bi O O Bi S Bi S S Bi S Bi O O Bi S Bi S S Bi S Bi O O Bi S Bi S", "substrate_atoms": 96, "positions_from_the_learned_potential_A": [[1.2, 6.76, 7.57], [4.45, 9.42, 7.58], [1.19, 4.03, 7.58], [4.43, 1.35, 7.57], [2.81, 2.69, 8.55], [2.81, 8.1, 8.56], [0.16, 5.4, 8.47], [5.47, 10.8, 8.47], [4.7, 4.04, 9.38], [0.91, 1.36, 9.37], [4.72, 6.76, 9.38], [0.93, 9.44, 9.38], [3.75, 1.38, 10.43], [1.87, 4.01, 10.43], [3.76, 9.42, 10.43], [1.87, 6.78, 10.43], [0.0, 8.1, 11.34], [5.62, 2.7, 11.34], [2.78, 10.8, 11.4], [2.85, 5.4, 11.4], [1.8, 9.42, 12.37], [3.82, 6.78, 12.36], [1.8, 1.38, 12.36], [3.82, 4.02, 12.36], [0.98, 6.78, 13.26], [4.64, 9.42, 13.26], [0.98, 4.02, 13.26], [4.64, 1.38, 13.26], [2.81, 2.7, 14.25], [2.81, 8.1, 14.25], [5.62, 5.4, 14.25], [5.62, 0.0, 14.25], [4.64, 4.02, 15.23], [0.98, 1.38, 15.23], [4.64, 6.78, 15.23], [0.98, 9.42, 15.23], [3.79, 1.38, 16.08], [1.83, 4.02, 16.08], [3.79, 9.42, 16.08], [1.83, 6.78, 16.08], [5.62, 8.1, 17.06], [5.62, 2.7, 17.06], [2.81, 0.0, 17.06], [2.81, 5.4, 17.06], [1.83, 9.42, 18.04], [3.79, 6.78, 18.04], [1.83, 1.38, 18.04], [3.79, 4.02, 18.04], [0.98, 6.78, 18.89], [4.64, 9.42, 18.89], [0.98, 4.02, 18.89], [4.64, 1.38, 18.89], [2.81, 2.7, 19.87], [2.81, 8.1, 19.87], [5.62, 5.4, 19.87], [5.62, 0.0, 19.87], [4.64, 4.02, 20.85], [0.98, 1.38, 20.85], [4.64, 6.78, 20.85], [0.98, 9.42, 20.85], [3.79, 1.38, 21.7], [1.83, 4.02, 21.7], [3.79, 9.42, 21.7], [1.83, 6.78, 21.7], [5.62, 8.1, 22.68], [5.62, 2.7, 22.68], [2.81, 0.0, 22.68], [2.81, 5.4, 22.68], [1.83, 9.42, 23.67], [3.79, 6.78, 23.67], [1.83, 1.38, 23.67], [3.79, 4.02, 23.67], [0.94, 6.77, 24.58], [4.69, 9.44, 24.59], [0.94, 4.03, 24.58], [4.69, 1.36, 24.58], [2.82, 2.7, 25.51], [2.81, 8.1, 25.51], [5.59, 5.4, 25.58], [0.04, 10.8, 25.58], [4.64, 4.02, 26.6], [1.0, 1.38, 26.6], [4.64, 6.79, 26.59], [0.99, 9.42, 26.6], [3.89, 1.39, 27.39], [1.75, 4.01, 27.41], [3.86, 9.41, 27.4], [1.74, 6.79, 27.4], [0.0, 8.11, 28.53], [0.01, 2.69, 28.53], [2.93, 0.01, 28.35], [2.71, 5.41, 28.35], [1.94, 9.45, 29.34], [3.68, 6.79, 29.32], [1.98, 1.4, 29.33], [3.7, 4.04, 29.33], [0.12, 0.0, 56.43], [0.11, 2.7, 56.0], [0.12, 2.71, 53.51], [0.12, 0.0, 52.14], [4.33, 1.35, 50.87], [1.52, 1.35, 50.87], [0.12, 2.7, 49.6], [0.12, 0.0, 48.21], [0.12, 10.8, 45.7], [0.12, 2.7, 45.27], [0.11, 0.0, 42.34], [0.12, 2.7, 41.91], [0.12, 2.7, 39.4], [0.12, 0.0, 38.02], [4.33, 1.35, 36.75], [1.52, 1.35, 36.75], [0.12, 2.7, 35.47], [0.17, 0.0, 34.15], [0.05, 0.0, 31.66], [0.02, 2.7, 31.14], [0.12, 5.4, 56.43], [0.11, 8.11, 56.0], [0.12, 8.11, 53.51], [0.12, 5.4, 52.14], [4.33, 6.75, 50.87], [1.52, 6.75, 50.87], [0.12, 8.1, 49.6], [0.12, 5.4, 48.21], [0.12, 5.4, 45.7], [0.12, 8.1, 45.27], [0.11, 5.4, 42.34], [0.12, 8.1, 41.91], [0.12, 8.1, 39.4], [0.12, 5.4, 38.02], [4.33, 6.75, 36.75], [1.52, 6.75, 36.75], [0.12, 8.1, 35.47], [0.09, 5.4, 34.15], [5.45, 5.4, 31.66], [0.02, 8.1, 31.14], [2.93, 2.7, 56.43], [2.92, 5.41, 56.0], [2.93, 5.41, 53.51], [2.93, 2.7, 52.14], [1.52, 4.05, 50.87], [4.33, 4.05, 50.87], [2.93, 5.4, 49.6], [2.93, 2.7, 48.21], [2.93, 2.7, 45.7], [2.93, 5.4, 45.27], [2.93, 2.7, 42.34], [2.93, 5.4, 41.91], [2.93, 5.4, 39.4], [2.93, 2.7, 38.02], [1.52, 4.05, 36.75], [4.33, 4.05, 36.75], [2.93, 5.4, 35.47], [2.91, 2.7, 34.13], [2.83, 2.7, 31.58], [2.84, 5.41, 32.06], [2.93, 8.1, 56.43], [2.92, 0.0, 56.0], [2.93, 0.0, 53.51], [2.93, 8.11, 52.14], [1.52, 9.45, 50.87], [4.33, 9.45, 50.87], [2.93, 0.0, 49.6], [2.93, 8.1, 48.21], [2.93, 8.1, 45.7], [2.93, 0.0, 45.27], [2.93, 8.1, 42.34], [2.93, 0.0, 41.91], [2.93, 0.0, 39.4], [2.93, 8.11, 38.02], [1.52, 9.45, 36.75], [4.33, 9.45, 36.75], [2.93, 0.0, 35.47], [2.91, 8.11, 34.13], [2.82, 8.1, 31.58], [3.05, 0.01, 31.99]], "relaxed_positions_A": [[1.2, 6.76, 7.57], [4.45, 9.42, 7.58], [1.19, 4.03, 7.58], [4.43, 1.35, 7.57], [2.81, 2.69, 8.55], [2.81, 8.1, 8.56], [0.16, 5.4, 8.47], [5.47, 10.8, 8.47], [4.7, 4.04, 9.38], [0.91, 1.36, 9.37], [4.72, 6.76, 9.38], [0.93, 9.44, 9.38], [3.75, 1.38, 10.43], [1.87, 4.01, 10.43], [3.76, 9.42, 10.43], [1.87, 6.78, 10.43], [0.0, 8.1, 11.34], [5.62, 2.7, 11.34], [2.78, 10.8, 11.4], [2.85, 5.4, 11.4], [1.8, 9.42, 12.37], [3.82, 6.78, 12.36], [1.8, 1.38, 12.36], [3.82, 4.02, 12.36], [0.98, 6.78, 13.26], [4.64, 9.42, 13.26], [0.98, 4.02, 13.26], [4.64, 1.38, 13.26], [2.81, 2.7, 14.25], [2.81, 8.1, 14.25], [5.62, 5.4, 14.25], [5.62, 0.0, 14.25], [4.64, 4.02, 15.23], [0.98, 1.38, 15.23], [4.64, 6.78, 15.23], [0.98, 9.42, 15.23], [3.79, 1.38, 16.08], [1.83, 4.02, 16.08], [3.79, 9.42, 16.08], [1.83, 6.78, 16.08], [5.62, 8.1, 17.06], [5.62, 2.7, 17.06], [2.81, 0.0, 17.06], [2.81, 5.4, 17.06], [1.83, 9.42, 18.04], [3.79, 6.78, 18.04], [1.83, 1.38, 18.04], [3.79, 4.02, 18.04], [0.98, 6.78, 18.89], [4.64, 9.42, 18.89], [0.98, 4.02, 18.89], [4.64, 1.38, 18.89], [2.81, 2.7, 19.87], [2.81, 8.1, 19.87], [5.62, 5.4, 19.87], [5.62, 0.0, 19.87], [4.64, 4.02, 20.85], [0.98, 1.38, 20.85], [4.64, 6.78, 20.85], [0.98, 9.42, 20.85], [3.79, 1.38, 21.7], [1.83, 4.02, 21.7], [3.79, 9.42, 21.7], [1.83, 6.78, 21.7], [5.62, 8.1, 22.68], [5.62, 2.7, 22.68], [2.81, 0.0, 22.68], [2.81, 5.4, 22.68], [1.83, 9.42, 23.67], [3.79, 6.78, 23.67], [1.83, 1.38, 23.67], [3.79, 4.02, 23.67], [0.96, 6.77, 24.55], [4.67, 9.43, 24.55], [0.96, 4.03, 24.55], [4.67, 1.37, 24.55], [2.82, 2.7, 25.52], [2.81, 8.1, 25.52], [5.6, 5.4, 25.54], [0.03, 10.8, 25.53], [4.63, 4.03, 26.52], [1.0, 1.37, 26.52], [4.63, 6.78, 26.52], [1.0, 9.43, 26.52], [3.93, 1.4, 27.37], [1.71, 4.0, 27.38], [3.92, 9.4, 27.37], [1.71, 6.8, 27.37], [0.01, 8.11, 28.56], [0.01, 2.7, 28.56], [2.92, 0.0, 28.28], [2.73, 5.4, 28.28], [1.88, 9.43, 29.17], [3.75, 6.8, 29.17], [1.89, 1.4, 29.17], [3.76, 4.02, 29.17], [0.05, 0.0, 56.52], [0.05, 2.71, 56.09], [0.06, 2.71, 53.6], [0.06, 0.01, 52.23], [4.27, 1.35, 50.96], [1.46, 1.35, 50.96], [0.06, 2.7, 49.68], [0.06, 0.0, 48.3], [0.06, 10.8, 45.79], [0.06, 2.7, 45.36], [0.05, 0.0, 42.43], [0.06, 2.7, 42.0], [0.06, 2.7, 39.49], [0.06, 0.01, 38.11], [4.27, 1.35, 36.83], [1.46, 1.35, 36.84], [0.06, 2.7, 35.56], [0.11, 0.0, 34.19], [0.14, 0.0, 31.71], [0.03, 2.71, 31.15], [0.05, 5.41, 56.52], [0.05, 8.11, 56.09], [0.06, 8.11, 53.6], [0.06, 5.41, 52.23], [4.27, 6.76, 50.96], [1.46, 6.76, 50.96], [0.06, 8.11, 49.68], [0.06, 5.41, 48.3], [0.06, 5.4, 45.79], [0.06, 8.11, 45.36], [0.05, 5.4, 42.43], [0.06, 8.1, 42.0], [0.06, 8.11, 39.49], [0.06, 5.41, 38.11], [4.27, 6.76, 36.83], [1.46, 6.76, 36.84], [0.06, 8.11, 35.56], [-0.0, 5.4, 34.2], [5.58, 5.4, 31.71], [0.03, 8.1, 31.15], [2.87, 2.71, 56.52], [2.86, 5.41, 56.09], [2.87, 5.41, 53.6], [2.87, 2.71, 52.23], [1.46, 4.05, 50.96], [4.27, 4.05, 50.96], [2.87, 5.41, 49.68], [2.87, 2.7, 48.3], [2.87, 2.7, 45.79], [2.87, 5.4, 45.36], [2.86, 2.7, 42.43], [2.87, 5.4, 42.0], [2.87, 5.41, 39.49], [2.87, 2.71, 38.11], [1.46, 4.05, 36.83], [4.27, 4.05, 36.84], [2.87, 5.41, 35.56], [2.87, 2.7, 34.18], [2.86, 2.71, 31.67], [2.68, 5.41, 31.72], [2.87, 8.11, 56.52], [2.86, 0.01, 56.09], [2.87, 0.01, 53.6], [2.87, 8.11, 52.23], [1.46, 9.46, 50.96], [4.27, 9.46, 50.96], [2.87, 0.0, 49.68], [2.87, 8.11, 48.3], [2.87, 8.1, 45.79], [2.87, 0.0, 45.36], [2.86, 8.1, 42.43], [2.87, 0.0, 42.0], [2.87, 0.0, 39.49], [2.87, 8.11, 38.11], [1.46, 9.46, 36.83], [4.27, 9.46, 36.84], [2.87, 0.0, 35.56], [2.87, 8.11, 34.18], [2.86, 8.1, 31.67], [3.07, 0.0, 31.66]], "largest_force_eV_per_A": 0.039}, "notes_on_the_results": {"warnings": ["The comparison with measurements had no search of the whole zone, and took every spin–orbit shift from r²SCAN, so it doesn't test how the edges of Bi₂OS₂ are found here."]}, "run_times": ["structure search with the learned potential PET-MAD and D3 (176 atoms): 630 s on 16 vCPUs (AMD EPYC).", "r²SCAN+rVV10 potentials and edges of a bulk crystal in our DFT code, 2 runs (10 to 12 atoms): 5 s each on 16 vCPUs (AMD EPYC).", "HSE06 band edges of a bulk crystal in our DFT code, 2 runs (10 to 12 atoms): 8 to 9 s each on 16 vCPUs (AMD EPYC).", "r²SCAN+rVV10 relaxation of a slab in our DFT code, 3 runs (80 to 176 atoms): 104 to 1,195 s each on 16 vCPUs (Intel Xeon).", "r²SCAN+rVV10 single point of a slab in our DFT code, 3 runs (80 to 176 atoms): 60 to 412 s each on 16 vCPUs (Intel Xeon).", "HSE06 band edges of AgAuF₄, at listed points and over the zone, in our DFT code (12 atoms): 14 s on 16 vCPUs (AMD EPYC).", "HSE06 band edges of Bi₂OS₂, at listed points and over the zone, in our DFT code (10 atoms): 23 s on 16 vCPUs (Intel Xeon).", "HSE06 band edges of Bi₂OS₂ over the zone, without and with spin–orbit coupling, each started from r²SCAN, in our DFT code (10 atoms): 63 s on 16 vCPUs (Intel Xeon)."]}